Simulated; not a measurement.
{"formula": "Ca2ZnSb2", "space_group": "Pnma", "property": "Bader charges", "method": {"name": "r²SCAN+rVV10, with Bader's analysis of the density", "program": "our DFT code", "known_error": "In our tests on over 100 crystals, our DFT code's and VASP's mean charges of an element differed by 0.01 e in the median, and by about 0.3 e at most, in perchlorates, where our DFT code's match a calculation with all the electrons."}, "notes": ["Sites are numbered by element in the order of the structure's list, and are given only where an element's atoms differ by 0.05 e or more.", "A Bader charge is not an oxidation state: in a salt it's usually smaller, and in an alloy it also counts how the atoms share the space.", "Our own script averages the atoms' charges, and gives any maximum of the density on a bond between two like atoms of a non-metal or metalloid to those atoms.", "The values leave out spin–orbit coupling.", "The remaining notes are on the crystal's structure and ground state.", "With spin–orbit coupling a gap in r²SCAN+rVV10 is usually too narrow, so it needn't be nearer the real one than the gap without."], "caution": "The crystal's structure or ground state is in some doubt; see the notes after the results.", "values": {"mean_charges_e": {"Ca": 1.4, "Zn": 0.16, "Sb": -1.48}, "charges_of_unlike_sites_e": {"Ca1": 1.37, "Ca2": 1.44, "Sb1": -1.52, "Sb2": -1.45}, "mean_basin_volumes_Å3": {"Ca": 15.1, "Zn": 18.3, "Sb": 44.9}}, "structure": {"cell": {"a": 7.188, "b": 4.522, "c": 17.019}, "sites": [["Ca", "4c", 0.019, 0.25, 0.232], ["Ca", "4c", 0.2275, 0.25, 0.4513], ["Zn", "4c", 0.1419, 0.25, 0.6582], ["Sb", "4c", 0.2605, 0.25, 0.8178], ["Sb", "4c", 0.2608, 0.25, 0.0813]], "relaxed_in": "r²SCAN+rVV10", "starting_structure": "a guess, made by putting other elements into another crystal's structure, and relaxing or resizing it with learned potentials"}, "ground_state": {"method": "r²SCAN+rVV10", "program": "our DFT code", "energy_above_hull_meV_per_atom": 0, "magnetic_order": "none"}, "notes_on_the_results": {"notes": ["The remaining notes are on the crystal's structure and ground state.", "In r²SCAN+rVV10, a gap as narrow as this crystal's is often half the real one, or less."]}, "run_times": {"this_property": ["Our DFT code, r²SCAN+rVV10 single point with Bader charges (20 atoms, 80 k-points): 27 s on 16 vCPUs (AMD EPYC)."]}}